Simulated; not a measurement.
{"formula": "YCu2GaSi", "space_group": "I4mm", "property": "plasma frequency and Fermi velocity", "method": {"name": "r²SCAN", "program": "The DFT code and BoltzTraP2 26.3.1", "known_error": "In our tests on 28 metals, its plasma frequencies missed the measured ones by 13% in the median and were mostly too high, most of all in the magnets Fe and FeSn, at 1.7 and 2.6 times the measured."}, "notes": ["BoltzTraP2 interpolated the bands from 264 irreducible k-points. The sums over the Fermi surface are at 300 K, without spin–orbit coupling. The plasma frequency is Drude's, unscreened. All electrons are taken to have one mean free path λ, which isn't calculated. Correlations that make electrons heavier are left out."], "structure": {"cell": {"a": 4.028, "c": 9.99}, "sites": [["Y", "2a", 0, 0, 0], ["Cu", "4b", 0, 0.5, 0.2423], ["Ga", "2a", 0, 0, 0.3785], ["Si", "2a", 0, 0, 0.6208]], "relaxed_in": "r²SCAN", "starting_structure": "a guess, made by putting other elements into another crystal's structure, and relaxing or resizing it with learned potentials"}, "values": {"plasma_frequency_eV": 6.1, "rms_fermi_velocity_1e5_m_per_s": 8.79, "resistivity_times_mean_free_path_1e-16_ohm_m2": 12.1, "lowest_plasma_frequency_eV": 5.48, "highest_plasma_frequency_eV": 7.17, "resistivity_times_mean_free_path_along_best_axis_1e-16_ohm_m2": 9.04, "resistivity_times_mean_free_path_along_worst_axis_1e-16_ohm_m2": 14.5}, "ground_state": {"method": "r²SCAN", "program": "dft", "energy_above_hull_meV_per_atom": 0, "magnetic_order": "none"}, "notes_on_the_results": {"notes": ["The plasma frequency is 5.48 eV in the ab plane and 7.17 along c, with a root mean square of 6.10. On their own k-mesh, these sums have 0.30 states per eV and atom at the Fermi level.", "The resistivity times λ is 14.5 × 10⁻¹⁶ Ω m² in the ab plane and 9.04 along c, with a harmonic mean of 12.1."]}, "run_times": {"this_property": ["r²SCAN single point with band energies, 3 runs (5 atoms, 576 k-points): from 11 s (bands at 89 k-points) to 28 s (bands at 320 k-points) on 4 vCPUs (AMD EPYC), summing to 62 s.", "BoltzTraP2, band interpolation and Boltzmann transport, 2 runs (5 atoms, 3 bands): 9 s (89 irreducible k-points) and 10 s (264 irreducible k-points) on 4 vCPUs (AMD EPYC).", "Together these used 5.4 vCPU-minutes."]}}